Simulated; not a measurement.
{"property": "binding of a point defect to a dislocation", "host": "Cu", "host_structure": "fcc", "dislocation": "1/2⟨110⟩ 60° dislocation", "burgers_vector": "1/2⟨110⟩, 2.52 Å long", "line": "⟨110⟩", "glide_plane": "{111}", "defect": "Sc in place of Cu", "series": ["Substitutes for Cu, and its vacancy, at the 1/2⟨110⟩ 60° dislocation in Cu, by defect", "Sc in place of Cu at the dislocations of Cu, by dislocation", "Substitutional Sc at the 1/2⟨110⟩ 60° dislocation in fcc elements, by host"], "definition": "The defect's energy in the perfect crystal less that at its best place found at the core, each over the same cell without it, so that a positive value means attraction. The defect is defined by the atoms added and removed, and may take any shape.", "cell": "A periodic cell of 630 atoms, 7.6 Å long along the line, has two straight dislocations of opposite sign. Each lies 22 Å from the nearest other, and the cell was strained to cancel its mean normal stresses across the line, which leaves shear stresses of up to 0.9 GPa. Like dislocations repeat every 38 Å on a glide plane, which makes a split or spread core narrower than a lone one. One dislocation takes the defect.", "method": "Plane-wave PAW DFT in our DFT code, at 0 K, with no vibrations or spin–orbit coupling. Every run has a cutoff of 330 eV (the middle of its fade, and below the program's default for many elements), with our DFT code's larger frozen core for Cu, and Gaussian smearing of 0.25 eV. PBEsol relaxed the structures, at its own lattice. The values in r²SCAN and RPBE are single points on those, scaled to each one's own volume. Each supercell's energy follows our DFT code's search for lower electronic states, magnetic ones included. The reference is a perfect supercell of 243 atoms with the same length along the line. Forces are under 0.02 eV/Å, with the atoms over 10 Å across the line from the defect held, on a 1×1×2 k-mesh that is shifted by a quarter step. Half-shifted meshes of 2×3×8 and 3×3×8 in the two cells, run from the same moments with no new search, change PBEsol's binding by -0.05 eV, which is added to each method's value. They also decide between places within 0.08 eV.", "search": "At the core the learned potential PET-MAD made 42 relaxations, from unlike sites and from random leaps. DFT relaxed 4 structures: the lowest of those and some sites picked for their strain or bonding. The perfect crystal was searched likewise, with 1 in DFT.", "known_errors": "This kind of calculation narrowly missed its check against measurements. r²SCAN gave 9 of 13 bindings within a factor of 1.5 (median error 18%), while H in Al, N in Fe, O in Ta and Ag in Al were 36 to 70% too weak. Differences between like cases had 13 of 16 signs right, but a median error of 53%, where 50% was allowed. That covers only the hosts Al, Fe, Ni, Cu, Ag, Ta and W. In a test with embedded-atom potentials, this cell bound a vacancy 15% more strongly in Al and 26% more strongly in Cu than a cell over twice as wide. In 5 DFT repeats, a line at least half as long again changed the binding by 0.015 eV (3%) on average. In 11 random cases, a search twice as wide and from another seed changed none by over 0.03 eV (3%). On nine bindings in Al, Cu, Mo and W, eight of them in smaller cells, r²SCAN in VASP differed by 0.012 eV (2%) on average, and by at most 0.035 eV (9%). On 27 in Al, Nb and Ta it differed by 0.029 eV (4%) on average, and most for Fe, whose moments differed too: by 0.12 eV (14%) in Ta, and by 0.23 eV in Nb, where our DFT code found no binding. In 58 tests of r²SCAN, PBEsol and RPBE on small cells, these settings gave forces within 0.5% of those at 600 eV with the default cores.", "binding_energy_eV": {"PBEsol": 0.48, "r²SCAN": 0.49, "RPBE": 0.4}, "agreement": "All find attraction. They span 0.09 eV, or 20% of their mean size.", "by_place": {"about": "PBEsol's binding at each unlike place that it relaxed, on the relaxations' mesh, plus the finer meshes' change of the best place's binding. So the other rows can be 0.1 eV off.", "columns": ["x from the core's middle (Å)", "y", "the clean site's volume (% over the crystal's)", "nearest atoms", "binding (eV)"], "rows": [[-3.2, 1.2, 5.9, "13 Cu at 2.56–2.95 Å", 0.48], [-1.0, 1.2, 4.6, "13 Cu at 2.55–3.10 Å", 0.43], [15.7, -0.4, -0.2, "12 Cu at 2.56–2.62 Å", 0.0, "between the dislocations"], [-3.3, -0.8, -2.9, "13 Cu at 2.51–3.11 Å", -0.29]]}, "structures_in_PBEsol": {"about": "Of the main states. Atoms are given in Å from the guest, with z along the line, and at the core y normal to {111}. The crystal's nearest neighbours are 2.52 Å apart. A Löwdin charge depends on its basis, and suits only a comparison of the two places.", "clean_core": {"atoms_unlike_the_crystal's_by_common_neighbour_analysis_in_2.52_ang_of_line": {"hcp": 6, "other": 5}}, "at_the_core": {"ang_from_the_core's_middle": 3.5, "side": "away from the extra half-plane (stretched)", "clean_site's_Voronoi_volume_percent_over_the_crystal's": 5.9, "nearest_atoms": "13 Cu at 2.56–2.95 Å", "ang_off_its_site": 0.03, "host_atoms_that_moved_over_0.3_bonds": 0, "Lowdin_charge_e": -0.1, "moment_added_to_the_cell_muB": 0.0, "atoms": ["Sc 0.00 0.00 0.00", "Cu -0.10 -2.23 1.25", "Cu -0.07 -0.03 -2.57", "Cu -0.07 -0.01 2.57", "Cu -0.85 2.13 -1.21", "Cu -0.10 -2.22 -1.34", "Cu 1.56 2.11 0.12", "Cu -0.84 2.11 1.38", "Cu 2.42 0.03 1.29", "Cu 2.44 0.02 -1.27", "Cu -2.45 0.11 -1.27", "Cu -2.45 0.10 1.29", "Cu 1.95 -2.09 -0.06", "Cu -2.15 -2.02 -0.04", "Cu 1.44 2.00 -2.39", "Cu 1.45 2.01 2.62", "Cu 1.95 -2.07 2.46", "Cu -3.09 2.16 0.08"]}, "in_the_perfect_crystal": {"nearest_atoms": "12 Cu at 2.56–2.61 Å", "ang_off_its_site": 0.0, "host_atoms_that_moved_over_0.3_bonds": 0, "Lowdin_charge_e": -0.18, "moment_added_to_the_cell_muB": 0.0, "atoms": ["Sc 0.00 0.00 0.00", "Cu 0.00 0.00 -2.56", "Cu 0.00 0.00 2.56", "Cu 2.26 0.00 -1.30", "Cu -2.26 0.00 1.30", "Cu -1.50 -2.13 0.00", "Cu 0.75 -2.13 -1.30", "Cu 1.50 2.13 0.00", "Cu -0.75 2.13 1.30", "Cu -2.26 0.00 -1.30", "Cu 2.26 0.00 1.30", "Cu 0.75 -2.13 1.30", "Cu -0.75 2.13 -1.30", "Cu -1.45 -2.05 -2.51", "Cu 1.45 2.05 2.51", "Cu 1.45 2.05 -2.51", "Cu -1.45 -2.05 2.51", "Cu -2.90 2.05 0.00", "Cu 2.90 -2.05 0.00"]}}, "run_times": ["PBEsol relaxation of the host alone in the dipole's cell, with a search for lower electronic states, in our DFT code (630 atoms): 127 s on one H100.", "a search of a defect's sites and shapes, with the learned potential PET-MAD, 2 runs (243 to 630 atoms): 85 to 128 s each on 16 vCPUs (Intel Xeon).", "PBEsol relaxation of the defect in the dipole's cell, with a search for lower electronic states, in our DFT code, 4 runs (630 atoms): 126 to 133 s each on one H100.", "PBEsol single point of the host alone in the dipole's cell, on a finer mesh, in our DFT code (630 atoms): 132 s on one H100.", "PBEsol single point of the defect in the dipole's cell, on a finer mesh, in our DFT code, 2 runs (630 atoms): 315 to 357 s each on one H100.", "r²SCAN single point of the defect in the dipole's cell, with a search for lower electronic states, in our DFT code (630 atoms): 200 s on one H100.", "r²SCAN single point of the host alone in the dipole's cell, with a search for lower electronic states, in our DFT code (630 atoms): 168 s on one H200.", "RPBE single point of the defect in the dipole's cell, with a search for lower electronic states, in our DFT code (630 atoms): 124 s on one H100.", "RPBE single point of the host alone in the dipole's cell, with a search for lower electronic states, in our DFT code (630 atoms): 108 s on one H200.", "PBEsol relaxation of the host alone in the perfect supercell, with a search for lower electronic states, in our DFT code (243 atoms): 452 s on 16 vCPUs (AMD EPYC).", "PBEsol relaxation of the defect in the perfect supercell, with a search for lower electronic states, in our DFT code (243 atoms): 23 s on one H100.", "PBEsol single point of the host alone in the perfect supercell, on a finer mesh, in our DFT code (243 atoms): 25 s on one H100.", "PBEsol single point of the defect in the perfect supercell, on a finer mesh, in our DFT code (243 atoms): 28 s on one H100.", "r²SCAN single point of the defect in the perfect supercell, with a search for lower electronic states, in our DFT code (243 atoms): 30 s on one H100.", "r²SCAN single point of the host alone in the perfect supercell, with a search for lower electronic states, in our DFT code (243 atoms): 711 s on 16 vCPUs (AMD EPYC).", "RPBE single point of the defect in the perfect supercell, with a search for lower electronic states, in our DFT code (243 atoms): 20 s on one H100.", "RPBE single point of the host alone in the perfect supercell, with a search for lower electronic states, in our DFT code (243 atoms): 420 s on 16 vCPUs (AMD EPYC)."]}